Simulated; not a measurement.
{"property": "how strain changes a point defect's energies", "host": "monoclinic ZrO2", "formula": "ZrO2", "defect": "an interstitial H paired with an interstitial H", "symbol": "H_i–H_i", "method": "Plane-wave PAW DFT, in a supercell of 144 sites with one k-point away from Γ, Gaussian smearing of 0.01 eV and no symmetry, at 0 K and without vibrations, dispersion or spin–orbit coupling. Each charge starts from its own lowest site, structure and spin, which a search of many sites, rebonded shapes and random moves had found in r²SCAN and HSE06, without strain and with an older build. HSE06 relaxed the atoms to 0.005 eV/Å without strain, and to 0.01 at each strain of the series. DD-r²SCAN and r²SCAN each moved the atoms again, without strain. Each method has its own lattice and elastic constants, and its cutoff's middle is 510 eV in HSE06, 570 eV in DD-r²SCAN and 570 eV in r²SCAN. DD-r²SCAN is a dielectric-dependent global hybrid on r²SCAN, whose 20.6% of exact exchange is the inverse of r²SCAN's optical permittivity. Each relaxed cell was searched for lower electronic states. A strained one starts from the unstrained structure and magnetic order, so another form may come lower under strain. Dipoles come from the stress less the perfect supercell's, averaged over the defect's own symmetry. Charged formation energies have Kumagai and Oba's correction, with r²SCAN's static permittivity and its slope in the strain. Their dipoles take the band edge's own slope, in place of the program's estimated offset.", "known_error": "Against measurements, and as a share of their mean size, HSE06 missed the volumes of 12 dopants in Si, Ge, GaAs and diamond by 20% on average, the pressure shifts of 16 levels in Si, Ge, GaAs and InP by 19%, and the traceless dipoles of 6 defects in Si and diamond by 26%, with every clear sign right. Most of those levels' shifts are largely the band's own. No other host was checked, and so no oxide or nitride.", "definitions": "Strain and stress are positive in tension. The conventional cell's a lies along x and its b in the plane of x and y, and tensors are listed as xx, yy, zz, yz, xz and xy. The elastic dipole is minus the formation energy's slope in the strain, with the atoms' chemical potentials fixed. The relaxation volume is that energy's slope in the pressure, where 1 Å³ is 6.24 meV/GPa. It's the crystal's change of volume at a fixed number of sites. An atom's listed neighbours are only its nearest, and may leave out bonds that are over about a tenth longer. A charged defect's values depend on where its electrons go, and have the Fermi level tied to the valence band's top unless they name the conduction band. Where a strain splits either edge, dipoles and slopes take its mean, while the series takes the highest valence state and the lowest conduction one. Under biaxial strain the crystal is a film on the named plane with a free face, and under uniaxial stress a bar along the named direction with free sides, both by linear elasticity. The values hold only for the printed form and its copies under the host's symmetry. Any form on an unlike site or along an unlike bond wasn't strained, though it can lie close in energy and have slopes of the other sign.", "notes": ["At the charge +2: In the search this pair lay above its separated parts at every Fermi level, so it isn't bound, and would last only while they can't move.", "By the search it can also take the charge -2, at which it wasn't strained.", "At a biaxial strain of +2% in HSE06, the charge 0 may have changed its form, as an atom moved 0.39 Å."], "host_crystal": {"space_group": "P2_1/c", "a_b_c_Å": {"HSE06": [5.15, 5.197, 5.323], "DD-r²SCAN": [5.135, 5.199, 5.305], "r²SCAN": [5.153, 5.225, 5.33]}, "β_in_HSE06_degrees": 99.6, "volume_per_atom_Å3": {"HSE06": 11.71, "DD-r²SCAN": 11.65, "r²SCAN": 11.8}, "bulk_modulus_GPa": {"HSE06": 203, "DD-r²SCAN": 185, "r²SCAN": 176}, "elastic_constants_in_HSE06_GPa": {"C11": 344, "C12": 177, "C13": 107, "C15": 45, "C22": 393, "C23": 170, "C25": -6, "C33": 293, "C35": 1, "C44": 87, "C46": -10, "C55": 92, "C66": 130}, "band_gap_eV": {"HSE06": 5.3, "DD-r²SCAN": 6.02, "r²SCAN": 4.15}, "gap_under_pressure_meV_per_GPa": {"HSE06": -3.6, "DD-r²SCAN": 1.9, "r²SCAN": 0.8}, "dipole_to_add_per_unit_charge_for_the_conduction_band_in_HSE06_eV": [0.1, 3.7, -3.5, 0.0, -2.1, 0.0]}, "states": [{"charge": 2, "net_spin_μB": 0, "structure_in_HSE06": {"point_group_within_0.1_Å": "-1", "in_words": "One H lies between the sites, with 1 O at 0.97 Å. A second has the same distances.", "nearest_atoms_Å": ["H 0.51 -0.07 1.18", "H -0.47 0.02 -1.23", "O 0.13 0.69 1.65", "O -0.09 -0.75 -1.70"]}, "Bader_charges_and_volumes_in_HSE06": "H +0.60 e and 1.7 Å³; H +0.60 e and 1.7 Å³; the perfect host's O -1.36 e and 12.7 Å³; the perfect host's Zr +2.73 e and 9.8 Å³", "elastic_dipole_eV": {"HSE06": [0.3, 9.0, 3.6, -1.7, 1.0, 5.2], "DD-r²SCAN": [-1.9, 9.2, -0.2, -1.7, 1.6, 5.3], "r²SCAN": [-1.4, 8.9, -0.1, -1.5, 1.6, 5.2]}, "relaxation_volume_Å3": {"HSE06": 2.2, "DD-r²SCAN": -1.2, "r²SCAN": -0.9}, "relaxation_volume_with_the_Fermi_level_at_the_conduction_band_Å3": {"HSE06": 1.1, "DD-r²SCAN": -0.6, "r²SCAN": -0.6}, "slopes_of_the_formation_energy": {"meV_per_%_of_biaxial_strain": {"(0 0 1)": {"HSE06": -54, "DD-r²SCAN": -69, "r²SCAN": -69}}, "meV_per_%_of_strain_under_uniaxial_stress": {"[1 0 0]": {"HSE06": 43, "DD-r²SCAN": 68, "r²SCAN": 61}}}}, {"charge": 0, "net_spin_μB": 0, "structure_in_HSE06": {"point_group_within_0.1_Å": "1", "in_words": "One H lies between the sites, with 1 H at 0.74 Å, 2 O at 1.87 to 2.00 Å, 1 Zr at 2.05 Å and 1 Zr at 2.48 Å. One H lies between the sites, with 1 H at 0.74 Å, 2 O at 1.92 to 1.97 Å, 1 Zr at 2.10 Å and 2 O at 2.24 to 2.35 Å.", "nearest_atoms_Å": ["H -0.09 -0.38 -0.07", "H 0.12 0.33 0.02", "O -0.02 -1.96 -1.07", "O -1.08 1.67 0.66", "O 1.85 1.22 -0.32", "O -0.61 -1.10 1.72", "Zr 1.12 -0.31 -1.72", "O -0.59 0.83 -2.04", "Zr 0.67 -2.52 0.92"]}, "Bader_charges_and_volumes_in_HSE06": "H -0.04 e and 3.5 Å³; H +0.03 e and 3.2 Å³", "elastic_dipole_eV": {"HSE06": [3.3, 7.0, 3.1, -0.1, -0.3, 0.8], "DD-r²SCAN": [3.5, 6.7, 4.2, -0.2, -0.4, 0.8], "r²SCAN": [3.5, 6.5, 4.2, -0.3, -0.3, 0.8]}, "relaxation_volume_Å3": {"HSE06": 3.0, "DD-r²SCAN": 3.5, "r²SCAN": 3.7}, "slopes_of_the_formation_energy": {"meV_per_%_of_biaxial_strain": {"(0 0 1)": {"HSE06": -75, "DD-r²SCAN": -61, "r²SCAN": -58}}, "meV_per_%_of_strain_under_uniaxial_stress": {"[1 0 0]": {"HSE06": -3, "DD-r²SCAN": -6, "r²SCAN": -7}}}}], "levels": [{"transition": "(+2/0)", "above_the_valence_band_eV": {"DD-r²SCAN": 3.89, "r²SCAN": 2.7}, "growth_of_its_distance_from_the_valence_band_meV_per_GPa": {"HSE06": 2, "DD-r²SCAN": 14, "r²SCAN": 14}, "growth_of_its_distance_from_the_conduction_band_meV_per_GPa": {"HSE06": -6, "DD-r²SCAN": -13, "r²SCAN": -14}}], "agreement_of_the_methods": "Each of the defect's volumes and slopes has 3 methods. Of the 8 that aren't close to zero, they differ on the sign of 2 (the volume of the charge +2 and the volume of the charge +2 at the conduction band), and their range is a median 46% of the largest size. They agree on the order of the charges' volumes.", "series_in_HSE06": {"hydrostatic_pressure": {"volume_change_%": [-1.5, 0.0, 1.5], "pressure_GPa": [2.91, 0.0, -3.05], "band_gap_eV": [5.294, 5.296, 5.311], "charge_+2": {"change_in_formation_energy_meV": [12, 0, -65], "the_same_at_the_conduction_band_meV": [8, 0, -36], "mean_distance_from_H_to_its_1_nearest_O_Å": [0.971, 0.973, 0.973]}, "charge_0": {"change_in_formation_energy_meV": [62, 0, -54], "mean_distance_from_H_to_its_1_nearest_H_Å": [0.743, 0.744, 0.744]}, "(+2/0)_above_the_valence_band_eV": [3.54]}, "biaxial_strain_on_(0 0 1)": {"strain_%": [-2.0, -1.0, 0.0, 1.0, 2.0], "stress_GPa": [-8.19, -4.09, 0.0, 3.97, 7.74], "volume_change_per_unit_strain": 1.05, "band_gap_eV": [5.553, 5.396, 5.296, 5.226, 5.17], "rise_of_the_valence_top_beyond_its_mean_slope_meV": [-42, -12, 0, -10, -36], "charge_+2": {"change_in_formation_energy_meV": [84, 42, 0, -64, -146], "the_same_at_the_conduction_band_meV": [597, 242, 0, -204, -398], "mean_distance_from_H_to_its_1_nearest_O_Å": [0.975, 0.974, 0.973, 0.972, 0.971]}, "charge_0": {"change_in_formation_energy_meV": [188, 82, 0, -72, -139], "mean_distance_from_H_to_its_1_nearest_H_Å": [0.745, 0.744, 0.744, 0.744, 0.745]}}, "uniaxial_stress_along_[1 0 0]": {"strain_%": [-1.0, 0.0, 1.0], "stress_GPa": [-2.3, 0.0, 2.43], "volume_change_per_unit_strain": 0.47, "band_gap_eV": [5.296, 5.296, 5.285], "charge_+2": {"change_in_formation_energy_meV": [-50, 0, 34], "the_same_at_the_conduction_band_meV": [-50, 0, 12], "mean_distance_from_H_to_its_1_nearest_O_Å": [0.972, 0.973, 0.973]}, "charge_0": {"change_in_formation_energy_meV": [1, 0, -5], "mean_distance_from_H_to_its_1_nearest_H_Å": [0.745, 0.744, 0.743]}}}, "run_times": ["HSE06 relaxation and search for lower states of the perfect supercell, in the DFT code (144 atoms): 37 s on one H200.", "HSE06 relaxation and search for lower states, in the DFT code, 2 runs (146 atoms): 36 to 37 s each on one H200.", "HSE06 relaxations and searches for lower states under strain of the perfect supercell, in the DFT code, 2 runs (144 atoms): 54 to 107 s each on one H100.", "HSE06 relaxations and searches for lower states under strain of the perfect supercell, in the DFT code (144 atoms): 51 s on one H200.", "HSE06 relaxations and searches for lower states under strain, in the DFT code, 2 runs (146 atoms): 218 to 244 s each on one H200.", "DD-r²SCAN relaxation and search for lower states of the perfect supercell, in the DFT code (144 atoms): 49 s on one H200.", "DD-r²SCAN relaxation and search for lower states, in the DFT code (146 atoms): 47 s on one H200.", "DD-r²SCAN relaxation and search for lower states, in the DFT code (146 atoms): 55 s on one H100.", "r²SCAN relaxation and search for lower states of the perfect supercell, in the DFT code (144 atoms): 147 s on 8 vCPUs (AMD EPYC).", "r²SCAN relaxation and search for lower states, in the DFT code, 2 runs (146 atoms): 154 to 212 s each on 8 vCPUs (AMD EPYC)."]}